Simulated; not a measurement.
{"title": "Electromigration barriers: the Cu antisite with a vacancy in CuAl", "crystal": {"formula": "CuAl", "structure": "space group C2/m", "space group": "C2/m (12)", "r²SCAN conventional cell's edges in Å, and its angles": [11.975, 4.066, 6.854, 90.0, 124.883, 90.0]}, "method": "Plane-wave PAW DFT in our DFT code, in a periodic cell of 100 sites, at the perfect crystal's lattice at 0 K, with no spin–orbit coupling or zero-point energy. The learned potential PET-MAD proposed the starting structures, and gives none of the values. Structures and vibrations are r²SCAN's, without spin, with 0.25 eV of Gaussian smearing and k-points about 0.26 Å⁻¹ apart. Energies are single points on an interpolated mesh that is three times as fine, extrapolated from 0.15 eV of smearing to none, each with a search for lower electronic and magnetic states at 0.34 Å⁻¹. PBEsol and RPBE take those structures, scaled to their own volumes of the crystal. The smooth cutoff's middle is 450 eV in r²SCAN and 360 eV in the others. Each energy is corrected to zero pressure, by r²SCAN's stress and bulk modulus. The vibrations of the saddle of hop 2 and the saddle of hop 10 were run separately, in 27 minutes on an H100, and aren't among its listed runs.", "lab_check": "This method missed its lab check. The main method differed from the measured values of 12 energies of vacancies' formation and migration by 12% on average; 5 elements' activation energies of self-diffusion by 3% on average; 5 elements' diffusion coefficients at high temperatures by a factor of 6.9 on average (all too low); 7 tracers' activation energies in compounds by 27% on average (5 too high); and 4 tracers' diffusion coefficients in compounds by a factor of 110 on average (all too low). Those are in Al, Co, Cu, Mo, MoSi2, Ni2Si, Ni3Al, NiAl, TiAl and W, and we found no firm value for Ru, Rh or Ir. Only the compounds' tracers were outside our limits. Compounds were taken as exactly stoichiometric, though a slight excess of one element can move their energies by more than these misses.", "our_tests": "In r²SCAN, in five or six crystals of high symmetry, cells of over twice the size moved 24 single defects' formation energies by 2% on average (0.13 eV at most), and 10 vacancies' barriers by 2% (0.08 eV). One of those cells' 9 searches for an interstitial missed its lowest form, by 0.2 eV. Denser k-points moved such energies by under 1% on average, and prefactors by up to threefold. A second search, on another potential, repeated 20 of 20 defects' barriers, and VASP's single points differed on 13 by under 1% on average (0.04 eV at most). A search can still miss a lower form or route. ", "about": "As this defect travels it carries 2 Al atoms the other way and 1 Cu atom with it. A migration barrier is the highest saddle of the lowest route found on which the defect advances without end, over the lowest form that has the same atoms, which needn't lie on that route. How much it carries depends on its number too, so the activation energy adds its formation energy, with atoms taken from or given to the bulk. That is an effective energy at 300 °C, with the chemical potentials that the bulk's single defects set at the exact composition. Rates are from classical harmonic transition-state theory, with the forms in equilibrium with each other, and are poor for barriers under about 0.15 eV. All methods use r²SCAN's vibrations of all the free atoms, in which any mode under 1.0 THz counts as that, but for a saddle's unstable one. Diffusion is that of a walk on the listed hops. A hop with no prefactor of its own takes that of r²SCAN's limiting one, and a form with no vibrations of its own takes the entropy of r²SCAN's lowest. The walk's count of parallel paths can be threefold off. The temperatures stand for a working chip, an accelerated test and the hottest step in making its wiring, at zero pressure. The current's force isn't calculated here. Since a and c aren't at right angles, a route along either counts for both, by its component, and some other direction in their plane may have a higher barrier. Lengths are in Å, volumes in Å³, charges in e and moments in μB. Bader charges are rough, and are left out where the program found their basins unstable. In r²SCAN the Cu antisite with a vacancy rests at 0 K as Cu vacancy and 2 × Cu on Al's site, which is 0.17 eV lower, and its barrier counts from there.", "search": {"about": "The potential tried hops of near atoms of either element into an empty site, and of two in a chain where one alone fell back. The defect had to stay within about 5 Å across, with at most three further misplaced atoms or empty sites. It sought no saddle over 7 eV. r²SCAN screened the likely hops by single points, and refined the lowest routes by climbing-image elastic bands.", "on the potential": {"forms": 208, "elastic bands": 879}, "in r²SCAN": {"single points": 59, "relaxations": 9, "elastic bands": 10}}, "effective formation energy of its lowest form, eV": {"r²SCAN": 1.36, "PBEsol": 1.27, "RPBE": 1.11, "spread": "0.25 eV, or 20% of their mean size"}, "binding energy of form 1 against its parts far apart (Cu vacancy and 2 × Cu on Al's site), in eV, positive if bound": {"r²SCAN": -0.11, "PBEsol": -0.09, "RPBE": -0.1}, "supercell": [[2.0673, 10.164, 5.6228], [-2.0673, 10.164, -5.6228], [-11.975, 0.0, -0.0005]], "perfect crystal, in r²SCAN": {"Al": {"mean Bader charge": 1.52, "mean Bader volume": 8.84}, "Cu": {"mean Bader charge": -1.52, "mean Bader volume": 18.56}}, "forms, with energies over each method's lowest": [{"form": 1, "energy, eV": {"r²SCAN": 0.0, "PBEsol": 0.0, "RPBE": 0.0}, "in r²SCAN": {"parts": [{"part": "Cu vacancy", "site's multiplicity and symmetry": "4, m", "neighbours": {"Al": "1 at 2.23, 2 at 2.28, 1 at 2.33, 1 at 2.57", "Cu": "2 at 2.55, 1 at 2.57, 3 at 2.63, 1 at 3.12"}, "neighbours in the perfect cell": {"Al": "1 at 2.49, 2 at 2.53, 2 at 2.55, 1 at 2.61, 1 at 2.66", "Cu": "1 at 2.54, 2 at 2.62, 1 at 2.63, 1 at 3.10"}, "neighbours' mean Bader charges": {"Al": 1.5, "Cu": -1.29}}, {"part": "Cu on Al's site", "site's multiplicity and symmetry": "2, 2/m", "neighbours": {"Cu": "2 at 2.39, 1 at 2.55, 1 at 2.56, 1 at 2.59", "Al": "1 at 2.64, 1 at 2.67, 1 at 2.73, 1 at 2.75, 2 at 2.78"}, "Bader charge": -0.52, "Bader volume": 15.4}, {"part": "Cu on Al's site", "site's multiplicity and symmetry": "2, 2/m", "neighbours": {"Cu": "2 at 2.39, 2 at 2.56, 1 at 2.59", "Al": "1 at 2.64, 1 at 2.67, 1 at 2.73, 1 at 2.75, 2 at 2.78"}, "Bader charge": -0.52, "Bader volume": 15.4}], "the parts' distances from each other, from an antisite's lattice site": [2.55, 2.55, 4.07], "structure": {"elements, in order": "Al48Cu51", "positions": [[-7.983, 8.0832, -3.0427], [-12.0405, 8.0995, -2.584], [-7.4194, 8.1211, -0.0333], [-10.5388, 18.2919, 0.0431], [-5.9156, 14.2777, 2.5802], [-9.9732, 14.2615, 3.0388], [-7.4195, 4.0757, -0.0332], [-10.539, 14.2329, 0.0431], [-10.0262, 6.0985, -2.8062], [-2.2555, 6.0983, -2.8951], [-5.7987, 6.098, -2.4577], [-1.5185, 6.0985, -0.0808], [-4.5438, 16.2624, 0.0363], [-1.9731, 10.1623, 2.8027], [-5.9109, 10.1858, 2.59], [-9.9738, 10.1871, 3.0221], [-5.3557, 10.1737, 5.594], [-10.5195, 10.1637, 0.0226], [-7.9357, 12.2071, 2.8085], [0.0121, 12.2788, 2.5742], [-3.9226, 12.3023, 3.0372], [-1.4451, 2.0298, -0.0282], [-4.53, 12.1814, 0.0253], [-1.9658, 6.0984, 2.8045], [-5.9425, 6.0984, 2.6049], [-9.9629, 6.0984, 3.0446], [-7.4378, 16.2625, -0.006], [-10.5356, 6.0985, 0.0264], [-7.9482, 8.1314, 2.8153], [0.0496, 8.1331, 2.5988], [-3.9851, 8.1243, 3.013], [-1.4702, 18.2963, 0.0886], [-4.4613, 8.0017, -0.2292], [-4.0404, 12.1986, -2.82], [-7.9783, 12.1752, -3.0328], [-12.0412, 12.1738, -2.6006], [-7.4231, 12.1873, -0.0287], [-10.5195, 2.0333, 0.0226], [-10.0155, 14.2294, -2.8075], [-2.018, 14.2278, -3.0241], [-6.0526, 14.2366, -2.6096], [-1.4704, 14.2286, 0.089], [-4.4615, 4.1953, -0.2296], [-10.003, 10.1539, -2.8143], [-2.055, 10.082, -3.0486], [-5.99, 10.0582, -2.5857], [-1.4452, 10.1671, -0.0284], [-6.5968, 10.1793, -5.5975], [-5.9836, 18.3016, 0.0002], [-5.8956, 8.1298, -4.2906], [-2.1352, 8.1509, -1.3381], [-9.7637, 8.1269, -1.2758], [-10.2606, 8.1327, -4.3433], [-5.9838, 14.2233, 0.0001], [-3.8283, 14.2307, 1.3326], [-2.1351, 4.0459, -1.338], [-9.7639, 4.07, -1.2758], [-8.1933, 14.2283, 1.2796], [-0.0142, 16.2626, 0.0257], [-9.901, 16.2624, 1.4043], [-8.0885, 6.0985, -1.3817], [-4.0046, 4.0792, -2.8265], [-2.2371, 16.2625, 1.2638], [-5.9683, 10.1302, -0.0009], [-3.8425, 10.1153, 1.3087], [-0.0858, 10.152, 4.28], [-7.7055, 10.1627, 4.343], [-8.1738, 10.1585, 1.2774], [-0.0004, 12.2003, -0.0073], [-9.8333, 12.1951, 1.3542], [-6.0403, 12.2034, 4.2626], [-1.7117, 12.1981, 4.3275], [-2.2117, 12.1661, 1.2757], [-5.9902, 6.0986, 0.0412], [-3.8624, 6.0984, 1.3457], [-2.1495, 16.2624, -1.3252], [-9.7864, 16.2624, -1.2514], [-8.1986, 6.0984, 1.2702], [-0.0009, 8.1297, 0.0051], [-9.831, 8.1319, 1.3511], [-6.0693, 8.1289, 4.2824], [-1.7242, 8.1303, 4.3369], [-2.2178, 8.1095, 1.2543], [-5.9682, 2.0667, -0.0011], [-5.9097, 12.2454, -4.314], [-2.1532, 12.2091, -1.3426], [-9.7729, 12.1982, -1.2796], [-10.2411, 12.2024, -4.3454], [-0.001, 4.0673, 0.0049], [-9.8312, 4.065, 1.3511], [-8.1369, 14.232, -1.3403], [-3.7915, 14.2304, -1.2854], [-2.218, 4.0871, 1.2544], [0.0, -0.0033, -0.0075], [-11.9005, 10.1657, -4.2687], [-8.1076, 10.1576, -1.3603], [-3.7792, 10.1629, -1.2956], [-4.2787, 10.1949, -4.3469], [-4.0053, 8.1176, -2.8261]]}}}, {"form": 2, "energy, eV": {"r²SCAN": 0.17, "PBEsol": 0.27, "RPBE": 0.15}, "in r²SCAN": {"parts": [{"part": "Al vacancy", "site's multiplicity and symmetry": "2, 2/m"}, {"part": "Cu on Al's site", "site's multiplicity and symmetry": "2, 2/m"}], "the parts' distances from each other, from an antisite's lattice site": [4.07]}}, {"form": 3, "energy, eV": {"r²SCAN": 0.49, "PBEsol": 0.57, "RPBE": 0.4}, "in r²SCAN": {"parts": [{"part": "Al vacancy", "site's multiplicity and symmetry": "2, 2/m"}, {"part": "Cu on Al's site", "site's multiplicity and symmetry": "4, m"}], "the parts' distances from each other, from an antisite's lattice site": [3.98]}}, {"form": 4, "energy, eV": {"r²SCAN": 0.56, "PBEsol": 0.66, "RPBE": 0.5}, "in r²SCAN": {"parts": [{"part": "Al vacancy", "site's multiplicity and symmetry": "4, m"}, {"part": "Cu on Al's site", "site's multiplicity and symmetry": "2, 2/m"}], "the parts' distances from each other, from an antisite's lattice site": [3.98]}}, {"form": 5, "energy, eV": {"r²SCAN": 0.66, "PBEsol": 0.62, "RPBE": 0.51}, "in r²SCAN": {"parts": [{"part": "Cu vacancy", "site's multiplicity and symmetry": "4, m"}, {"part": "Cu on Al's site", "site's multiplicity and symmetry": "2, 2/m"}, {"part": "Cu on Al's site", "site's multiplicity and symmetry": "4, m"}], "the parts' distances from each other, from an antisite's lattice site": [2.38, 2.43, 3.98]}}, {"form": 6, "energy, eV": {"r²SCAN": 0.72, "PBEsol": 0.83, "RPBE": 0.59}, "in r²SCAN": {"parts": [{"part": "Al vacancy", "site's multiplicity and symmetry": "2, 2/m"}, {"part": "Cu on Al's site", "site's multiplicity and symmetry": "4, m"}], "the parts' distances from each other, from an antisite's lattice site": [2.87]}}, {"form": 7, "energy, eV": {"r²SCAN": 0.74, "PBEsol": 0.89, "RPBE": 0.66}, "in r²SCAN": {"parts": [{"part": "Al vacancy", "site's multiplicity and symmetry": "4, m"}, {"part": "Cu on Al's site", "site's multiplicity and symmetry": "2, 2/m"}], "the parts' distances from each other, from an antisite's lattice site": [2.87]}}, {"form": 8, "energy, eV": {"r²SCAN": 0.9, "PBEsol": 1.02, "RPBE": 0.78}, "in r²SCAN": {"parts": [{"part": "Al vacancy", "site's multiplicity and symmetry": "4, m"}, {"part": "Cu on Al's site", "site's multiplicity and symmetry": "4, m"}], "the parts' distances from each other, from an antisite's lattice site": [4.07]}}, {"form": 9, "energy, eV": {"r²SCAN": 1.08, "PBEsol": 1.24, "RPBE": 0.92}, "in r²SCAN": {"parts": [{"part": "Al vacancy", "site's multiplicity and symmetry": "4, m"}, {"part": "Cu on Al's site", "site's multiplicity and symmetry": "4, m"}], "the parts' distances from each other, from an antisite's lattice site": [2.85]}}], "hops, with energies likewise": [{"hop": 1, "from form": 2, "to form": 1, "moves": ["Cu goes 2.53 Å, from Cu's site to Al's site"], "saddle, eV": {"r²SCAN": 0.96, "PBEsol": 1.0, "RPBE": 0.77}}, {"hop": 2, "from form": 7, "to form": 2, "moves": ["Al goes 2.71 Å, from Al's site to Al's site"], "saddle, eV": {"r²SCAN": 1.09, "PBEsol": 1.16, "RPBE": 0.94}, "r²SCAN Vineyard prefactor from form 1, THz": 3.1}, {"hop": 3, "from form": 6, "to form": 8, "moves": ["Al goes 2.6 Å, from Al's site to Al's site"], "saddle, eV": {"r²SCAN": 1.2, "PBEsol": 1.28, "RPBE": 1.03}}, {"hop": 4, "from form": 4, "to form": 7, "moves": ["Al goes 2.58 Å, from Al's site to Al's site"], "saddle, eV": {"r²SCAN": 1.24, "PBEsol": 1.27, "RPBE": 1.05}, "r²SCAN Vineyard prefactor from form 1, THz": 5.6}, {"hop": 5, "from form": 5, "to form": 4, "moves": ["Cu goes 2.49 Å along about ⟨10-2⟩, from Al's site to Cu's site"], "saddle, eV": {"r²SCAN": 1.29, "PBEsol": 1.31, "RPBE": 1.02}}, {"hop": 6, "from form": 9, "to form": 3, "moves": ["Al goes 2.58 Å, from Al's site to Al's site"], "saddle, eV": {"r²SCAN": 1.33, "PBEsol": 1.41, "RPBE": 1.13}}, {"hop": 7, "from form": 3, "to form": 5, "moves": ["Cu goes 2.28 Å along about ⟨101⟩, from Cu's site to Al's site"], "saddle, eV": {"r²SCAN": 1.27, "PBEsol": 1.28, "RPBE": 0.99}}, {"hop": 8, "from form": 7, "to form": 6, "moves": ["Cu goes 2.95 Å, from Al's site to Al's site"], "saddle, eV": {"r²SCAN": 1.34, "PBEsol": 1.46, "RPBE": 1.14}}, {"hop": 9, "from form": 8, "to form": 9, "moves": ["Al goes 2.66 Å, from Al's site to Al's site"], "saddle, eV": {"r²SCAN": 1.57, "PBEsol": 1.65, "RPBE": 1.33}, "r²SCAN Vineyard prefactor from form 1, THz": 5.1}, {"hop": 10, "from form": 9, "to form": 9, "moves": ["Cu goes 2.97 Å, from Al's site to Al's site"], "saddle, eV": {"r²SCAN": 1.64, "PBEsol": 1.83, "RPBE": 1.4}, "r²SCAN Vineyard prefactor from form 1, THz": 1.2}], "directions": {"along a": {"the hops in one period of r²SCAN's route, each in some orientation and sense": [9, 6, 7, 5, 4, 2, 2, 8, 3], "limiting hop": {"r²SCAN": 9, "PBEsol": 9, "RPBE": 9}, "migration barrier, eV": {"r²SCAN": 1.57, "PBEsol": 1.65, "RPBE": 1.33, "spread": "0.32 eV, or 21% of their mean size"}, "form 1 isn't on this route, whose barrier from its own lowest form is, in eV": {"r²SCAN": 1.4, "PBEsol": 1.39, "RPBE": 1.18}, "activation energy, with its formation, eV": {"r²SCAN": 2.93, "PBEsol": 2.92, "RPBE": 2.44, "spread": "0.48 eV, or 18% of their mean size"}, "r²SCAN migration volume": 6.3, "rates": {"r²SCAN unstable mode, i THz": 3.0, "r²SCAN Vineyard prefactor from form 1, in the fixed cell, THz": 5.1, "prefactor with thermal expansion, as used, THz": 64.0, "log10 of the passages over one such saddle each way, per second, over the number of defects in the lowest form": {"100 °C": {"r²SCAN": -7.4, "PBEsol": -8.5, "RPBE": -4.2, "spread": 4.3}, "300 °C": {"r²SCAN": 0.0, "PBEsol": -0.7, "RPBE": 2.1, "spread": 2.8}, "400 °C": {"r²SCAN": 2.0, "PBEsol": 1.4, "RPBE": 3.8, "spread": 2.4}}}, "log10 of the defect's own diffusion coefficient at 300 °C, in cm²/s": {"r²SCAN": -14.2, "PBEsol": -14.9, "RPBE": -12.1}, "limiting saddle, in r²SCAN": {"moving atoms": [{"element": "Al", "off the straight line": 0.46, "neighbours": {"Cu": "2 at 2.35, 1 at 2.78, 1 at 2.85", "Al": "2 at 2.75"}, "Bader charge": 1.36, "Bader volume": 12.1}], "structure": {"elements, in order": "Al48Cu51", "positions": [[-4.151, 8.0527, -2.7508], [-12.015, 8.1214, -2.5752], [-7.4057, 8.1481, -0.1052], [-10.5306, 18.2939, 0.037], [-2.0875, 14.2967, 2.8802], [-9.9276, 14.252, 3.0499], [-7.4323, 4.0602, -0.0996], [-10.5103, 14.2308, 0.051], [-9.9199, 6.1632, -2.83], [-2.0506, 6.0943, -3.0429], [-7.329, 5.2889, -3.1651], [-1.4325, 6.0926, -0.0481], [-4.4866, 16.269, -0.0546], [-1.9798, 10.1828, 2.8159], [-5.9064, 10.1919, 2.6171], [-9.952, 10.2003, 3.0398], [-5.3514, 10.1417, 5.6166], [-10.5212, 10.1689, 0.0258], [-7.8522, 12.2357, 2.7795], [0.0523, 12.24, 2.59], [-4.0634, 12.3053, 2.9937], [-1.4573, 2.0275, -0.0294], [-4.5498, 12.182, -0.0001], [-1.9281, 6.0941, 2.7804], [-5.9186, 6.0995, 2.616], [-9.9543, 6.0953, 3.0324], [-7.4116, 16.2669, 0.0092], [-10.5396, 6.0865, -0.0021], [-7.9243, 8.1306, 2.8089], [0.0768, 8.1517, 2.5932], [-3.9752, 8.1321, 3.025], [-1.4704, 18.2783, 0.0263], [-4.5457, 8.1215, 0.0266], [-4.0478, 12.1714, -2.8119], [-7.9697, 12.196, -2.9991], [-12.0186, 12.1606, -2.5889], [-7.4231, 12.2222, 0.0099], [-10.4997, 2.0415, -0.0031], [-9.9927, 14.2294, -2.8108], [-1.9845, 14.2058, -3.044], [-6.0393, 14.2335, -2.5868], [-1.4336, 14.2357, 0.0098], [-4.5502, 4.0669, 0.0376], [-9.9121, 10.0908, -2.8475], [-2.0234, 10.1212, -3.0368], [-6.1508, 10.0173, -2.6384], [-1.4621, 10.1657, -0.0323], [-6.6071, 10.1604, -5.6021], [-5.9758, 18.2885, 0.0133], [-5.906, 8.124, -4.3488], [-2.1599, 8.1374, -1.3638], [-9.7947, 8.1567, -1.2506], [-10.2851, 8.1354, -4.3692], [-5.9633, 14.2517, 0.0501], [-3.7512, 14.1593, 1.2052], [-2.1523, 4.0559, -1.3646], [-9.7238, 4.0619, -1.3597], [-8.1721, 14.2542, 1.3122], [0.0061, 16.265, -0.0027], [-9.82, 16.2671, 1.3774], [-8.2221, 6.1328, -1.1571], [-3.7428, 6.0927, -1.2233], [-2.2458, 16.2551, 1.3253], [-5.9837, 10.1715, 0.0002], [-3.8384, 10.1562, 1.3284], [-0.0838, 10.1511, 4.2897], [-7.7165, 10.1404, 4.3411], [-8.1646, 10.1506, 1.303], [0.007, 12.1974, 0.0002], [-9.8085, 12.1886, 1.3625], [-6.0898, 12.1341, 4.3606], [-1.7422, 12.2004, 4.3153], [-2.1808, 12.1794, 1.3048], [-5.9863, 6.0938, 0.001], [-3.8409, 6.0945, 1.3572], [-2.1351, 16.2545, -1.3433], [-9.7676, 16.2588, -1.262], [-8.1501, 6.1012, 1.3277], [-0.0053, 8.1371, 0.013], [-9.8138, 8.123, 1.3445], [-6.0526, 8.1234, 4.2886], [-1.721, 8.1382, 4.3005], [-2.193, 8.125, 1.2784], [-5.9881, 2.0288, -0.0079], [-5.913, 12.1874, -4.2913], [-2.1454, 12.2019, -1.3487], [-9.7775, 12.2057, -1.2865], [-10.2228, 12.1947, -4.3027], [0.0076, 4.0494, 0.0018], [-9.8021, 4.0711, 1.3219], [-8.1183, 14.2395, -1.3152], [-3.7912, 14.2157, -1.3398], [-2.1965, 4.0606, 1.2757], [-0.0008, -0.002, 0.0056], [-11.8811, 10.1771, -4.2637], [-8.1508, 10.2154, -1.2759], [-3.8162, 10.1552, -1.3112], [-4.265, 10.1656, -4.3102], [-8.002, 8.0498, -2.9573]]}}}, "along b": {"the hops in one period of r²SCAN's route, each in some orientation and sense": [4, 2, 1, 1, 2, 4], "limiting hop": {"r²SCAN": 4, "PBEsol": 4, "RPBE": 4}, "migration barrier, eV": {"r²SCAN": 1.24, "PBEsol": 1.27, "RPBE": 1.05, "spread": "0.22 eV, or 19% of their mean size"}, "each method's limiting saddle over the plain Cu antisite with a vacancy, eV": {"r²SCAN": 1.07, "PBEsol": 1.0, "RPBE": 0.9}, "activation energy, with its formation, eV": {"r²SCAN": 2.6, "PBEsol": 2.53, "RPBE": 2.16, "spread": "0.44 eV, or 18% of their mean size"}, "r²SCAN migration volume": 5.6, "rates": {"r²SCAN unstable mode, i THz": 3.9, "r²SCAN Vineyard prefactor from form 1, in the fixed cell, THz": 5.6, "prefactor with thermal expansion, as used, THz": 52.0, "log10 of the passages over one such saddle each way, per second, over the number of defects in the lowest form": {"100 °C": {"r²SCAN": -3.0, "PBEsol": -3.4, "RPBE": -0.4, "spread": 3.0}, "300 °C": {"r²SCAN": 2.8, "PBEsol": 2.6, "RPBE": 4.5, "spread": 1.9}, "400 °C": {"r²SCAN": 4.5, "PBEsol": 4.2, "RPBE": 5.9, "spread": 1.7}}}, "log10 of the defect's own diffusion coefficient at 300 °C, in cm²/s": {"r²SCAN": -12.3, "PBEsol": -12.6, "RPBE": -10.7}, "limiting saddle, in r²SCAN": {"moving atoms": [{"element": "Al", "off the straight line": 0.04, "neighbours": {"Cu": "1 at 2.31, 1 at 2.33, 2 at 3.09", "Al": "1 at 2.91, 1 at 2.93, 1 at 3.03, 1 at 3.05"}, "Bader charge": 1.39, "Bader volume": 12.2}], "structure": {"elements, in order": "Al48Cu51", "positions": [[-11.9904, 8.1391, -2.5622], [-7.4395, 8.1368, -0.0397], [-10.5374, 18.2998, 0.0496], [-1.9696, 14.2427, 2.8045], [-5.8944, 14.2856, 2.6161], [-9.9641, 14.2861, 3.0356], [-7.4342, 4.0569, 0.0013], [-10.5182, 14.2314, 0.0373], [-9.9163, 6.1573, -2.8594], [-2.057, 6.2025, -3.0508], [-6.0466, 6.2726, -2.6082], [-1.4509, 6.0998, -0.0445], [-4.5646, 16.2458, -0.0118], [-1.9639, 10.1647, 2.8024], [-5.93, 10.1717, 2.5942], [-9.9737, 10.1704, 3.0437], [-5.356, 10.165, 5.5983], [-10.5375, 10.1565, -0.0069], [-7.9489, 12.2087, 2.8278], [0.0612, 12.2137, 2.5976], [-3.9857, 12.2075, 3.0117], [-1.4721, 2.0093, 0.0234], [-4.5394, 12.1812, 0.0055], [-1.9546, 6.0962, 2.7928], [-5.9235, 6.0934, 2.6037], [-9.9692, 6.085, 3.0303], [-7.4298, 16.273, -0.0155], [-10.506, 6.1135, -0.0141], [-7.9484, 8.1348, 2.8229], [0.0698, 8.1321, 2.5964], [-3.9865, 8.1297, 3.0081], [-1.4341, 18.312, 0.1193], [-4.533, 8.1312, -0.1106], [-4.1242, 12.1468, -2.7683], [-7.9195, 12.1019, -2.9927], [-12.0398, 12.1424, -2.588], [-7.4104, 12.2152, 0.0078], [-10.5191, 2.0318, 0.0469], [-10.0024, 14.2187, -2.8079], [-2.0164, 14.1876, -3.0352], [-6.0604, 14.2098, -2.6143], [-1.4555, 14.2303, -0.0341], [-4.5424, 4.083, -0.0123], [-9.9038, 10.1145, -2.8609], [-2.0971, 10.0617, -3.0613], [-7.0602, 9.0206, -2.7888], [-1.4491, 10.1617, -0.0543], [-6.592, 10.1637, -5.5533], [-5.9816, 18.3078, 0.0414], [-5.8062, 8.0476, -4.4686], [-2.1559, 8.1272, -1.3457], [-9.7113, 8.129, -1.33], [-10.2899, 8.136, -4.3755], [-5.9866, 14.2277, 0.0], [-3.837, 14.217, 1.3175], [-2.1513, 4.0463, -1.3362], [-9.7836, 4.0576, -1.2921], [-8.1724, 14.2322, 1.3019], [0.0026, 16.2625, -0.0071], [-9.8291, 16.2575, 1.3719], [-8.1278, 6.0664, -1.2969], [-3.7841, 6.0758, -1.3018], [-2.1964, 16.2205, 1.2843], [-5.9941, 10.1522, -0.034], [-3.852, 10.1458, 1.3191], [-0.0904, 10.1417, 4.3079], [-7.7046, 10.1634, 4.3591], [-8.1677, 10.1683, 1.3311], [-0.0033, 12.1999, 0.0048], [-9.8254, 12.1892, 1.3477], [-6.061, 12.2005, 4.2908], [-1.735, 12.1843, 4.3118], [-2.1961, 12.1835, 1.2763], [-5.9882, 6.0999, 0.002], [-3.8446, 6.1154, 1.3195], [-2.1501, 16.2894, -1.3317], [-9.7767, 16.2727, -1.2704], [-8.1755, 6.1076, 1.2981], [0.0031, 8.1248, 0.0059], [-9.8208, 8.1394, 1.3364], [-6.0557, 8.135, 4.2801], [-1.7464, 8.1345, 4.2796], [-2.2013, 8.1358, 1.2745], [-5.9823, 2.0358, 0.0073], [-5.8895, 12.2583, -4.3542], [-2.1615, 12.2061, -1.357], [-9.7986, 12.2204, -1.2997], [-10.2357, 12.1913, -4.3107], [0.0022, 4.0625, -0.0011], [-9.8222, 4.0796, 1.3431], [-8.1334, 14.2414, -1.3295], [-3.8019, 14.2345, -1.3072], [-2.1842, 4.0845, 1.2914], [-0.0032, 0.0107, -0.0036], [-11.9018, 10.1666, -4.2413], [-8.2195, 10.2542, -1.1887], [-3.7662, 10.1695, -1.2813], [-4.3556, 10.171, -4.2533], [-4.0983, 8.1244, -2.7836]]}}}, "along c": {"note": "In r²SCAN the lowest routes run no nearer than 55° to this direction, and count by their component. To go straight that way takes a higher hop.", "the hops in one period of r²SCAN's route, each in some orientation and sense": [9, 6, 7, 5, 4, 2, 2, 8, 3], "limiting hop": {"r²SCAN": 9, "PBEsol": 9, "RPBE": 9}, "energies and rates": "the same as along a", "log10 of the defect's own diffusion coefficient at 300 °C, in cm²/s": {"r²SCAN": -14.6, "PBEsol": -15.4, "RPBE": -12.6}}}, "for reference, copper's vacancy, calculated alike": {"migration barrier, eV": {"r²SCAN": 0.81, "PBEsol": 0.82, "RPBE": 0.69}, "activation energy, with its formation, eV": {"r²SCAN": 1.96, "PBEsol": 2.07, "RPBE": 1.68}}, "doubts": ["Some of these results are doubtful; see the notes after them."], "notes_on_the_results": {"doubts": ["The potential's search left paths untried or unsettled that might be lower."]}, "run_times": ["r²SCAN relaxation of the crystal, and its stresses in each functional, in our DFT code (10 atoms): 344 s on 16 vCPUs (AMD EPYC).", "r²SCAN relaxation in our DFT code (100 atoms): 18 s on 16 vCPUs (AMD EPYC).", "r²SCAN single point, with a search for lower electronic states, in our DFT code (100 atoms): 215 s on 16 vCPUs (AMD EPYC).", "PBEsol single point, with a search for lower electronic states, in our DFT code, 18 runs (99 to 100 atoms): 12 to 20 s each on one H200.", "RPBE single point, with a search for lower electronic states, in our DFT code, 20 runs (99 to 100 atoms): 12 to 31 s each on one H200.", "r²SCAN vibrations in our DFT code, 5 runs (99 to 100 atoms): 30 to 654 s each on one H200.", "search for forms and paths on a learned potential (99 atoms): 6,229 s on 16 vCPUs (AMD EPYC).", "r²SCAN single points on proposed structures in our DFT code, 9 runs (99 atoms): 207 to 282 s each on 16 vCPUs (AMD EPYC, Intel Xeon).", "r²SCAN single points on proposed structures in our DFT code (99 atoms): 13 s on one H200.", "r²SCAN relaxation in our DFT code, 9 runs (99 atoms): 8 to 14 s each on one H200.", "r²SCAN climbing-image elastic band in our DFT code, 9 runs (99 atoms): 20 to 29 s each on one H200.", "r²SCAN climbing-image elastic band in our DFT code (99 atoms): 23 s on one H100.", "r²SCAN single point, with a search for lower electronic states, in our DFT code, 18 runs (99 atoms): 17 to 36 s each on one H200.", "r²SCAN single point, with a search for lower electronic states, in our DFT code (99 atoms): 21 s on one H100.", "PBEsol single point, with a search for lower electronic states, in our DFT code, 2 runs (99 atoms): 15 s each on one H100."]}